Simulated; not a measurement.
{"series": "Adsorption of AlEt3 on hydroxylated HfO₂", "what_changes": "its form and face", "about": "These values are gathered from the members' own records, and the series may have further members that aren't given here. A pair of members is compared in the methods that have both. The methods disagree on it if two put it in opposite orders, each by more than any stated margin, and it's otherwise too close to tell if one is within that margin. Signs are counted likewise. A percentage is null where the mean size is within the margin. Agreement between methods doesn't show that they're right.", "quantities": [{"quantity": "adsorption energy, in eV", "methods_and_checks": ["Plane-wave PAW DFT, with one adsorbate in a periodic slab's cell. A learned potential proposed the poses, r²SCAN+rVV10 relaxed the best, and the other functionals took its lowest structure, which they relaxed again on metals and left as it was elsewhere, so another form may be lower in them. Each value is for the lowest structure found in which the adsorbate stays whole, counted from the clean slab and the free adsorbate, and is negative for binding. A member that reacted in every start, or in effect in its lowest structure, is missing. Reactions weren't searched for and no barrier was calculated, so a member with no remark on a lower product may be only metastable too. Members can also differ in their cell, as each one's coverage shows, and unlike surfaces in their slab's thickness and in how fully they're ended."], "members": [{"member": "hydroxylated monoclinic HfO₂(-111), with 2.3 terminal OH and 2.3 bridging OH per nm²", "note": "0.8 per nm²; Al bonded to the surface's O at 1.83 Å, with 1 O–H bond of the slab opened; counted from the monomer, though its vapour can be largely dimers; its class is unchecked against measurements", "r²SCAN+rVV10": -2.25, "rev-vdW-DF2": -1.83, "RPBE-D3": -1.8, "HSE06-D3": -2.37, "ωB97M-V": -2.28}, {"member": "hydroxylated monoclinic HfO₂(001), with 7.6 bridging OH per nm²", "note": "0.9 per nm²; Al bonded to the surface's O at 1.88 Å; counted from the monomer, though its vapour can be largely dimers; its class is unchecked against measurements", "r²SCAN+rVV10": -1.99, "rev-vdW-DF2": -1.62, "RPBE-D3": -1.61, "HSE06-D3": -2.1, "ωB97M-V": -2.02}, {"member": "amorphous HfO₂ with 6.7 OH per nm²", "note": "0.8 per nm²; Al bonded to the surface's O at 1.89 Å; counted from the monomer, though its vapour can be largely dimers; its class is unchecked against measurements", "r²SCAN+rVV10": -2.01, "rev-vdW-DF2": -1.66, "RPBE-D3": -1.71, "HSE06-D3": -2.13, "ωB97M-V": -2.0}], "agreement": {"margin": 0.05, "all methods": {"on_each_member's_sign": {"agree": 3, "disagree": 0}, "on_each_pair's_order": {"agree": 2, "disagree": 0, "too_close_to_tell": 1}}, "rev-vdW-DF2 against r²SCAN+rVV10": {"on_each_member's_sign": {"agree": 3, "disagree": 0}, "on_each_pair's_order": {"agree": 2, "disagree": 0, "too_close_to_tell": 1}, "mean_difference": 0.38, "mean_absolute_difference_as_percent_of_the_mean_size": 18.2, "mean_absolute_difference_in_changes_between_members_as_percent_of_their_mean_size": 26.9}, "RPBE-D3 against r²SCAN+rVV10": {"on_each_member's_sign": {"agree": 3, "disagree": 0}, "on_each_pair's_order": {"agree": 2, "disagree": 0, "too_close_to_tell": 1}, "mean_difference": 0.377, "mean_absolute_difference_as_percent_of_the_mean_size": 18.1, "mean_absolute_difference_in_changes_between_members_as_percent_of_their_mean_size": 57.7}, "HSE06-D3 against r²SCAN+rVV10": {"on_each_member's_sign": {"agree": 3, "disagree": 0}, "on_each_pair's_order": {"agree": 2, "disagree": 0, "too_close_to_tell": 1}, "mean_difference": -0.117, "mean_absolute_difference_as_percent_of_the_mean_size": 5.6, "mean_absolute_difference_in_changes_between_members_as_percent_of_their_mean_size": 3.8}, "ωB97M-V against r²SCAN+rVV10": {"on_each_member's_sign": {"agree": 3, "disagree": 0}, "on_each_pair's_order": {"agree": 2, "disagree": 0, "too_close_to_tell": 1}, "mean_difference": -0.0167, "mean_absolute_difference_as_percent_of_the_mean_size": 1.1, "mean_absolute_difference_in_changes_between_members_as_percent_of_their_mean_size": 15.4}}}]}